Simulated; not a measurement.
{"formula": "La3AgGa3Ge2", "space_group": "P-62m", "property": "Bader charges", "method": {"name": "r²SCAN, with Bader's analysis of the density", "program": "our DFT code", "known_error": "In our tests on over 100 crystals, our DFT code's and VASP's mean charges of an element differed by 0.01 e in the median, and by about 0.3 e at most, in perchlorates, where our DFT code's match a calculation with all the electrons."}, "notes": ["A Bader charge is not an oxidation state: in a salt it's usually smaller, and in an alloy it also counts how the atoms share the space.", "Our own script averages the atoms' charges, and gives any maximum of the density on a bond between two like atoms of a non-metal or metalloid to those atoms.", "Electrons between the atoms, as in an electride, count as an atom's unless the density has a maximum there."], "values": {"mean_charges_e": {"La": 1.38, "Ag": -0.71, "Ga": -0.3, "Ge": -1.27}, "mean_basin_volumes_Å3": {"La": 23.2, "Ag": 21.9, "Ga": 21.6, "Ge": 26.9}}, "structure": {"cell": {"a": 7.385, "c": 4.444}, "sites": [["La", "3f", 0.4113, 0, 0], ["Ag", "1a", 0, 0, 0], ["Ga", "3g", 0.7661, 0, 0.5], ["Ge", "2d", "1/3", "2/3", 0.5]], "relaxed_in": "r²SCAN", "starting_structure": "a guess, made by putting other elements into a known structure and scaling its cell"}, "ground_state": {"method": "r²SCAN", "program": "our DFT code", "energy_above_hull_meV_per_atom": 141, "magnetic_order": "none"}, "run_times": {"this_property": ["Our DFT code, r²SCAN single point with Bader charges (9 atoms, 539 k-points): 48 s on 4 vCPUs (AMD EPYC)."]}}